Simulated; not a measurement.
{"material": "amorphous SiO₂ on 3C-SiC(001), slab 2 of 3", "what": "A dielectric film's permittivity, and the inverse capacitance of its ideal interface, calculated in r²SCAN+rVV10", "check_against_measurements": "Neither the interface capacitance nor the permittivity was checked against measurements on such a channel. On six capacitors the same method's interface capacitance failed its check, doing worse than guessing. So it is only this model interface's, and shouldn't be taken for a real device's.", "starting_cell": "A slab has 18 Å of the channel, at r²SCAN's lattice from VASP, under 15 Å of the insulator, in a cell of 57 Å² with vacuum on both sides. Bridging oxygen closes the channel's back, and one of its deep planes is held. The film is one small network of tetrahedra, which stands in for the glass but repeats with the cell. Its own bonds all join a cation to an anion, hydrogen closes its top, and the interface is abrupt, with no interlayer. The channel has 12 cut bonds. By our own rule, those of its less electronegative atoms go to the film's anions, and any others to its cations. 16 networks were annealed by switching bonds under a model of springs. The learned potential PET-MAD relaxed 12 of low energy, of which 12 kept their bonds. r²SCAN in our DFT code (PAW, 500 eV) relaxed the lowest 3 of those to 0.04 eV/Å. The runs that made it aren't among those below.", "relaxation": "r²SCAN+rVV10 in our DFT code relaxed that cell again, to 0.01 eV/Å, on r²SCAN's lattice, at which it leaves the channel in slight tension (about 0.6% in Ge), with no spin and with only its lowest 3 Å held. No atom moved more than 0.35 Å. It wasn't searched for unstable modes.", "warnings": ["The channel is only about 2 to 3 nm thick, so it is a quantum well and not a wafer's inversion layer. The inverse capacitance includes the carriers' depth in it, and so depends on its thickness, on their sign and density, and on whether the interface holds them. In many such cells they spread through the whole well.", "The k-mesh is too coarse to resolve the subbands away from Γ, or any other valleys, and there is no spin–orbit coupling. Neither effect was tested.", "So small a cell of a glass gives only rough values."], "definitions": "The permittivity is along the film's normal. For a film of thickness t, 1/C per area is t/(ε ε₀) plus this one interface's inverse capacitance, and a capacitor's other interface adds its own. t counts from an arbitrary plane between the two sides, at the height 25.01 Å in the structure below, and each Å by which that plane is moved into the film adds 11.29/ε m²/F. A negative value only means that the film acts thinner than t. The added oxide thickness is the same quantity in Å of SiO₂. The channel's quantum capacitance is left out, and is a further term in series, which can be far larger.", "with_relaxed_ions": {"method": "r²SCAN+rVV10, on 3×4 k-points with 0.026 eV of Fermi–Dirac smearing. A charged sheet over the film draws in 3×10¹² holes per cm², and the values come from a straight line through the potential's change in the film. The ions relax in its field, at 0 K, with the film free along its normal and in shear but clamped in its plane. Constant forces cancel those that the first relaxation left.", "program": "Our DFT code (PAW, 500 eV)", "known_error": "The inverse capacitance depends on the model by several m²/F. Two of CaF₂ on Si(111), with 20 and 30 Å of Si, differ by 3.2. Four of SiO₂ on Si(001), with different bonding, were nearly 5 apart in a trial, which missed our bar of 2.9. The permittivity's error is unknown here. In thicker, unstrained crystalline films on metals it was a median of 4% from measurements, but four of five above 30 were 18 to 110% too high.", "warnings": ["Some of these results are doubtful; see the notes after them."], "why_null": "The film is too thin or uneven for one permittivity, which varies by 6% in its middle. The inverse capacitance's own estimated error is 1.5 m²/F.", "errors_from_the_lines_bend_and_any_leak_alone": {"permittivity": 0.3, "inverse_capacitance_m2_per_F": 2.0}, "static_permittivity": null, "inverse_interface_capacitance_m2_per_F": null, "added_oxide_thickness_A": null, "notes_on_the_results": {"warnings": ["The gate stack's results may be inaccurate because the permittivity varies by 6.5% near the middle of the film. Use a thicker film of one material."]}}, "with_frozen_ions": {"method": "r²SCAN+rVV10, on 3×4 k-points with 0.026 eV of Fermi–Dirac smearing. A charged sheet over the film draws in 3×10¹² holes per cm², and the values come from a straight line through the potential's change in the film. The ions are frozen.", "program": "Our DFT code (PAW, 500 eV)", "known_error": "The inverse capacitance depends on the model by several m²/F. Two of CaF₂ on Si(111), with 20 and 30 Å of Si, differ by 3.2. Four of SiO₂ on Si(001), with different bonding, were nearly 5 apart in a trial, which missed our bar of 2.9. The permittivity's error is unknown here. In thicker, unstrained crystalline films on metals it was 5% too high on average.", "warnings": ["Some of these results are doubtful; see the notes after them."], "why_null": "The film is too thin or uneven for one permittivity, which varies by 4% in its middle. The inverse capacitance's own estimated error is 1.6 m²/F.", "errors_from_the_lines_bend_and_any_leak_alone": {"permittivity": 0.09, "inverse_capacitance_m2_per_F": 2.0}, "electronic_permittivity": null, "inverse_interface_capacitance_m2_per_F": null, "added_oxide_thickness_A": null, "notes_on_the_results": {"warnings": ["The gate stack's results may be inaccurate because the permittivity varies by 3.9% near the middle of the film. Use a thicker film of one material."]}}, "structure": {"about": "As relaxed above.", "cell_in_the_plane_A": [[8.708, 0.0], [2.177, 6.531]], "symbols": "Si Si Si Si Si Si C C C C C C Si Si Si Si Si Si C C C C C C Si Si Si Si Si Si C C C C C C Si Si Si Si Si Si C C C C C C Si Si Si Si Si Si C C C C C C Si Si Si Si Si Si C C C C C C Si Si Si Si Si Si C C C C C C Si Si Si Si Si Si C C C C C C Si Si Si Si Si Si O O O O O O Si Si Si Si Si Si Si Si Si Si Si Si Si Si Si Si Si Si O O O O O O O O O O O O O O O O O O O O O O O O O O O O O O O O O O O O O O O O H H H H", "positions_A": "8.77 0.26 24.67; 2.19 2.12 24.48; 4.63 0.14 24.73; 6.51 2.25 24.42; 4.14 4.19 24.63; 8.64 4.12 24.71; 9.78 3.23 23.50; 3.33 0.99 23.57; 3.17 5.46 23.63; 5.38 3.35 23.48; 7.64 1.13 23.46; 7.72 5.43 23.65; 4.36 6.49 22.50; 2.13 4.37 22.47; 4.35 2.16 22.43; 8.75 6.51 22.46; 6.54 4.41 22.48; 8.71 2.19 22.38; 1.11 1.07 21.37; 3.24 3.26 21.38; 5.45 1.08 21.37; 7.61 3.30 21.36; 5.44 5.45 21.37; 9.80 5.44 21.35; 2.19 6.53 20.27; 2.18 2.17 20.28; 4.35 0.01 20.28; 6.53 2.18 20.28; 4.35 4.34 20.29; 8.70 4.36 20.26; 9.79 3.26 19.19; 3.27 1.09 19.18; 3.27 5.44 19.19; 5.44 3.26 19.19; 7.63 1.09 19.19; 7.61 5.45 19.18; 4.36 6.53 18.10; 2.18 4.35 18.10; 4.35 2.18 18.10; 6.53 0.00 18.10; 6.53 4.35 18.10; 8.71 2.18 18.10; 1.09 1.09 17.01; 3.27 3.27 17.01; 5.44 1.09 17.01; 7.62 3.27 17.01; 5.44 5.44 17.01; 9.80 5.44 17.02; 0.00 0.00 15.93; 2.18 2.18 15.92; 4.36 0.00 15.93; 6.53 2.18 15.92; 4.35 4.35 15.92; 8.71 4.35 15.93; 1.09 3.27 14.84; 3.27 1.09 14.84; 3.26 5.44 14.84; 5.44 3.27 14.84; 7.62 1.09 14.84; 7.62 5.44 14.84; 2.18 0.00 13.75; 2.18 4.35 13.75; 4.35 2.18 13.75; 6.53 0.00 13.75; 6.53 4.35 13.75; 8.71 2.18 13.75; 1.09 1.09 12.66; 3.27 3.27 12.66; 5.44 1.09 12.66; 7.62 3.27 12.66; 5.44 5.44 12.66; 9.80 5.44 12.66; 0.00 0.00 11.57; 2.18 2.18 11.57; 4.35 0.00 11.57; 6.53 2.18 11.57; 4.35 4.35 11.57; 8.71 4.35 11.57; 1.09 3.27 10.49; 3.27 1.09 10.49; 3.27 5.44 10.49; 5.44 3.27 10.49; 7.62 1.09 10.49; 7.62 5.44 10.49; 2.18 0.00 9.40; 2.18 4.35 9.40; 4.35 2.18 9.40; 6.53 0.00 9.40; 6.53 4.35 9.40; 8.71 2.18 9.40; 1.09 1.09 8.31; 3.27 3.27 8.31; 5.44 1.09 8.31; 7.62 3.27 8.31; 5.44 5.44 8.31; 9.80 5.44 8.31; 0.00 0.00 7.26; 2.18 2.18 7.26; 4.35 0.00 7.26; 6.53 2.18 7.26; 4.35 4.35 7.26; 8.71 4.35 7.26; 1.09 3.27 6.52; 3.27 1.09 6.52; 3.27 5.44 6.52; 5.44 3.27 6.52; 7.62 1.09 6.52; 7.62 5.44 6.52; 1.03 0.83 39.64; 10.17 5.90 37.64; 5.52 1.61 35.62; 5.77 3.35 38.14; 8.33 4.45 34.07; 6.79 6.30 31.97; 0.90 1.83 33.10; 2.67 3.36 38.95; 3.48 6.05 28.83; 5.71 5.21 27.12; 7.18 5.51 36.65; 8.68 1.63 30.22; 6.25 0.25 29.52; 8.05 -0.02 34.80; 6.41 3.15 29.26; 4.48 4.67 31.28; 3.89 2.44 33.30; 9.83 5.47 27.12; 7.94 3.00 29.78; 2.38 2.05 33.68; 10.85 6.50 36.29; 8.38 0.36 38.85; 4.68 1.30 32.45; 3.78 3.77 32.40; 6.75 6.00 26.22; 6.38 3.98 27.89; 7.45 3.18 25.31; 5.80 1.68 28.93; 5.53 3.79 30.44; 8.76 5.82 28.27; 3.15 3.09 25.32; 4.51 0.42 36.08; 2.04 4.42 37.91; 1.23 1.17 25.36; 6.11 2.34 36.93; 7.27 6.14 30.43; 0.83 1.06 28.98; 4.98 6.11 28.24; 7.68 5.33 32.89; 7.85 0.08 26.00; 0.39 0.42 33.68; 8.57 5.77 37.46; 1.87 1.95 38.81; 2.53 5.19 27.86; 7.52 0.52 30.51; 0.93 1.83 31.49; 4.23 3.16 38.58; 6.74 0.94 34.79; 4.64 4.84 25.99; 3.41 5.32 30.27; 8.53 2.94 33.58; 6.07 4.87 37.63; 7.41 4.50 35.40; 9.80 5.01 34.43; 4.73 2.66 34.67; 5.52 1.37 25.29; 9.41 4.26 26.15; 5.25 5.86 32.06; 4.07 6.17 39.81; 2.55 3.85 40.33; 6.64 3.04 39.28; 0.60 1.39 40.93"}, "run_times": ["r²SCAN+rVV10 relaxation of the stack in our DFT code (170 atoms): 111 s on 32 vCPUs (AMD EPYC).", "r²SCAN+rVV10 gating of the stack with frozen ions in our DFT code (170 atoms): 376 s on 16 vCPUs (AMD EPYC).", "r²SCAN+rVV10 gating of the stack with relaxed ions in our DFT code (170 atoms): 977 s on 32 vCPUs (AMD EPYC)."]}